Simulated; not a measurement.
{"formula": "Ra4YIr3O12", "space_group": "R-3m", "property": "altermagnetism and spin splitting", "method": {"name": "r²SCAN", "program": "dft", "known_error": "Its classing of a given order agreed with a second analysis for all 137 antiferromagnets in our tests, so it is as sure as the calculated order and structure."}, "notes": ["These values belong to the calculated collinear order, which may well not be the real one, and another order would have others.", "The values leave out spin–orbit coupling.", "The remaining notes are on the crystal's structure and ground state.", "Nearly all the compounds of Ra from which the hull is built are copies of like elements' compounds, so a missing competing phase is likelier than usual.", "The ground state's band edges weren't searched for again with spin–orbit coupling, so its gap with that may be too wide. The ground state's two gaps alone don't show whether spin–orbit coupling has inverted the bands.", "Without a U, r²SCAN can turn an insulating oxide or halide with moments into a metal.", "The magnetic orders were compared without spin–orbit coupling, which is strong on Ir, and can change which is lowest.", "r²SCAN can give a metal moments that are too large, or that the real one lacks, and can choose the wrong order."], "values": {"is_altermagnet": false, "largest_spin_moment_within_a_sphere_μB": 0.46}, "structure": {"cell": {"a": 5.977, "c": 29.423}, "sites": [["Ra", "6c", 0, 0, 0.1286], ["Ra", "6c", 0, 0, 0.287], ["Y", "3a", 0, 0, 0], ["Ir", "3b", 0, 0, 0.5], ["Ir", "6c", 0, 0, 0.4137], ["O", "18h", 0.1538, 0.8462, 0.4574], ["O", "18h", 0.1568, 0.8432, 0.6237]], "relaxed_in": "r²SCAN", "starting_structure": "a guess, made by putting other elements into another crystal's structure, with its cell estimated from like compounds, by learned potentials and a fit to DFT's volumes"}, "ground_state": {"method": "r²SCAN", "program": "dft", "energy_above_hull_meV_per_atom": 0, "magnetic_order": "antiferromagnetic"}, "notes_on_the_results": {"notes": ["In the calculated order, spins are opposed in all of the Ir2–Ir2 pairs at 5.08 Å and in none at 5.85 Å. An element's sites are numbered as they come in the structure. The real crystal's pattern can be another.", "It isn't an altermagnet, since a translation takes one spin's atoms to the other's, which makes the two spins' bands the same at every k-point. None of the orders that were searched is one.", "The remaining notes are on the crystal's structure and ground state.", "The crystal's relaxation began in space group C2/m with 20 atoms in the primitive cell, and ended within 0.03 Å of the higher symmetry of space group R-3m."]}}